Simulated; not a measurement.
{"reaction": "MoO2(acac)2 + HN(CH3)2 → MoO2(N(CH3)2)(acac) + Hacac", "what": "Protolysis in the gas: the N(CH3)2 of HN(CH3)2 takes the place of acac on Mo, and that leaves with its H.", "abbreviations": {"Hacac": "acetylacetone (enol), C5H8O2", "acac": "acetylacetonate, C5H7O2"}, "about": "One reaction of two uncharged molecules in the gas. The first is a precursor for atomic layer or chemical vapour deposition, a fragment of one or the product of its earlier exchanges, and the other a co-reactant, etchant, by-product or radical that it may meet. Such reactions run where doses overlap, and are only analogues of those on a surface. The reaction was listed by rule, so the same pair may react faster in another way, and its molecules may never have been made. Each is taken as a monomer, though some, such as BH3 and many of Al's, dimerise. Formulas show which atoms are joined, and no multiple bonds.", "method": {"program": "PySCF 2.15.1, in Gaussian basis sets with density fitting. Elements beyond Kr have scalar-relativistic core potentials, and lighter ones no relativity.", "search": "The learned potential OrbMol-v2 searched each molecule's shapes, conformers and spins. It sought the path from random guesses with the bonds half made, and by drawing the free molecules together, and followed each saddle down on both sides. Isomers of one complex are taken to interconvert freely.", "structures": "The lowest few forms of each molecule and the lowest path's saddles were relaxed in ωB97X-D3(BJ), in def2-TZVP with def2-SVP on C and H. So were that path's intermediates, and the reactants' complex and the deepest one where the potential binds them by over 34 kJ/mol, in one whole spin. That functional also gave the harmonic vibrations (by finite differences), the dipoles, the Mayer bond orders and the Hirshfeld charges, whose free atoms are spherical, spin-restricted Hartree–Fock ones.", "energies": "Single points on those structures in def2-TZVPD, with no counterpoise correction. ωB97M-V is the main method, and each molecule has the spin that is lowest in it. Open shells are unrestricted, and so is a singlet saddle, pair's complex or molecule with a partly filled d shell, where ωB97X-D3(BJ) finds that lower. Those states were tested for stability only in that functional, from which the others start. The d⁰ molecules of Cr, Ru and Os were tested too, unless a doubt says otherwise, but are taken as open shells only where all four functionals prefer that by 8 kJ/mol or more, since exact exchange favours it. Other singlet molecules are restricted and untested. r²SCAN has no exact exchange, and usually puts barriers too low. Spin–orbit coupling is left out, but for the levels of free O, OH and halogen atoms, which are from separate first-order PBE0 runs in our DFT code.", "thermal_terms": "Ideal gases at 1 bar, of rigid rotors with unscaled harmonic vibrations, each in one conformer. The entropy of modes under about 100 cm⁻¹ is damped by Grimme's formula. All the methods share these terms.", "rates": "Transition-state theory from the free reactants over each saddle, with Eckart's tunnelling. That is in series with their meeting, as hard spheres 5 Å across, and with the products' parting, by detailed balance with such a meeting (or for a single product, with its falling apart at kT/h). They're forward rates, in the limit of high pressure, with any complex in a steady state. An error of 10 kJ/mol changes one eightfold at 300 °C. The shared entropies' error can be tenfold too, and isn't in the spread."}, "known_errors": ["Against measurements on small molecules, ωB97M-V missed three of our five marks. Its reaction enthalpies are off by 7 kJ/mol on average (8%) in 27 cases with no transition metal, which passed, and by 20 (24%) in 14 with one, which missed. Its 16 rates of abstraction are off threefold on average, which passed. Its 12 other rates are off twentyfold, and their changes between like cases by 106%, which missed. The worst are its only two of transition metals: Ti(NMe2)4 with NH3 is ten million times too slow, for no known reason, and Fe(CO)4 with H2, which changes spin, 20,000 times too fast. Its 20 activation energies are off by 7 kJ/mol (42%), which missed. In that order CCSD(T), which lacks that Ti case, is off by 6%, 16%, elevenfold, eightfold and 21%. Four more cases have no calculated rate. Nearly all the rates are of silanes and germanes, and none is of Mo, W, Ru, Rh or Ir, nor of an exchange between centres, a silylation, an addition to an oxo or a transfer of O.", "In 47 random cases with a rate, most of them small, a separate search from other random starts gave one over ten times higher in 1 (2%), by 300,000 times, and over ten times lower in 2.", "DFT refines only the potential's lowest saddle for a stage, unless that fails. "], "molecules": {"MoO2(acac)2": {"spin": "singlet", "reacting_bonds": ["Mo–O 2.00 Å, order 0.58; summed over that group's 2 donor atoms, 0.95"], "charges_e": ["Mo +0.93"], "dipole_D": 7.13, "symmetry_number": 2}, "HN(CH3)2": {"spin": "singlet", "reacting_bonds": ["H–N 1.01 Å, order 0.98"], "dipole_D": 1.07, "symmetry_number": 1}, "MoO2(N(CH3)2)(acac)": {"spin": "singlet", "reacting_bonds": ["Mo–N 1.92 Å, order 1.09"], "charges_e": ["Mo +0.91"], "dipole_D": 6.08, "symmetry_number": 1}, "Hacac": {"spin": "singlet", "reacting_bonds": ["H–O 1.01 Å, order 0.86"], "dipole_D": 3.23, "symmetry_number": 1}}, "reaction_enthalpy_at_298_K_kJ_mol": {"ωB97M-V": 50.0, "PW6B95-D3(BJ)": 43.8, "PBE0-D3(BJ)": 33.5, "r²SCAN-D4": 41.0, "range": "16.5 kJ/mol, 39% of their mean size", "signs": "agree"}, "of_which_zero_point_kJ_mol": -1.3, "reaction_entropy_at_298_K_J_mol_K": 23.1, "ωB97M-V_reaction_free_energy_at_1_bar_kJ_mol": {"100 °C": 41.3, "200 °C": 39.0, "300 °C": 36.6, "400 °C": 34.3}, "paths": [{"whole_spin": "singlet", "tries": 208, "path": "The lowest found. A lower one may exist.", "stages": [{"saddle_between": "the reactants' complex and the products' complex, by descents on the potential, whose saddle is like this one", "imaginary_mode_cm-1": "75i", "enthalpy_over_the_free_reactants_at_298_K_kJ_mol": {"ωB97M-V": 7.7, "PW6B95-D3(BJ)": 11.5, "PBE0-D3(BJ)": 7.6, "r²SCAN-D4": 8.6, "range": "3.9 kJ/mol, 44% of their mean size", "signs": "agree"}, "of_which_zero_point_kJ_mol": 0.2, "entropy_at_298_K_J_mol_K": -186.7, "parting": ["Mo–O 2.33 Å, order 0.24", "H–N 1.67 Å, order 0.15"], "forming": ["Mo–N 2.00 Å, order 0.81", "H–O 1.03 Å, order 0.80"], "charge_on_the_first_reactants_atoms_e": -0.03, "structure_Å": "Mo 0.00 0.00 0.00; C 2.52 -3.58 1.22; H 3.56 -3.86 1.00; H 2.34 -3.72 2.30; H 1.83 -4.24 0.68; C 2.22 -2.15 0.87; O 1.01 -1.85 0.68; C 3.28 -1.21 0.81; H 4.29 -1.55 1.00; C 3.06 0.16 0.62; C 4.20 1.14 0.71; H 4.00 1.85 1.53; H 5.16 0.64 0.89; H 4.25 1.72 -0.22; O 1.92 0.69 0.38; C 1.41 -5.15 -2.43; H 0.67 -5.47 -3.18; H 2.42 -5.38 -2.80; H 1.21 -5.72 -1.52; C 1.22 -3.68 -2.16; O 0.02 -3.43 -1.71; C 2.25 -2.80 -2.38; H 3.19 -3.22 -2.75; C 2.18 -1.37 -2.26; C 3.38 -0.56 -2.70; H 3.28 0.47 -2.34; H 4.31 -1.01 -2.34; H 3.42 -0.55 -3.80; O 1.16 -0.77 -1.87; O -0.46 1.32 -0.92; O -0.67 0.26 1.51; C -2.07 -1.00 -1.90; H -2.49 -1.91 -2.36; H -2.90 -0.32 -1.65; H -1.43 -0.51 -2.65; N -1.28 -1.36 -0.73; H -0.23 -2.49 -1.38; C -2.05 -2.14 0.24; H -1.40 -2.47 1.06; H -2.47 -3.04 -0.24; H -2.88 -1.54 0.67"}], "lowest_complexes_found": [{"what": "the reactants' complex", "enthalpy_over_the_free_reactants_at_298_K_kJ_mol": {"ωB97M-V": -32.3, "PW6B95-D3(BJ)": -27.9, "PBE0-D3(BJ)": -30.8, "r²SCAN-D4": -26.8, "range": "5.5 kJ/mol, 19% of their mean size", "signs": "agree"}, "entropy_at_298_K_J_mol_K": -176.5, "parting": ["Mo–O 1.94 Å, order 0.76", "H–N 1.03 Å, order 0.91"], "forming": ["Mo–N 2.36 Å, order 0.39", "H–O 1.84 Å, order 0.09"], "charge_on_the_first_reactants_atoms_e": -0.12}]}], "rates": {"°C": [100, 200, 300, 400], "log10_rate_constant_cm3_per_molecule_and_s": {"ωB97M-V": [-17.3, -16.9, -16.5, -16.3], "PW6B95-D3(BJ)": [-17.8, -17.3, -16.9, -16.6], "PBE0-D3(BJ)": [-17.2, -16.8, -16.5, -16.3], "r²SCAN-D4": [-17.4, -16.9, -16.6, -16.4], "range": [0.6, 0.5, 0.4, 0.3]}, "ωB97M-V_log10_chance_per_collision": [-7.8, -7.5, -7.2, -7.0], "ωB97M-V_limited_at_300_°C_by": "a saddle", "ωB97M-V_tunnelling_factor_at_the_highest_saddle": [1.0, 1.0, 1.0, 1.0]}, "run_times": ["search over shapes, conformers and spins, with the learned potential OrbMol-v2, 2 runs (26 to 31 atoms): 103 to 189 s each on 16 vCPUs (AMD EPYC, Intel Xeon).", "ωB97X-D3(BJ) relaxations and vibrations, and single points in four functionals, in PySCF (31 atoms): 3,719 s on 32 vCPUs (AMD EPYC).", "search over shapes, conformers and spins, with the learned potential OrbMol-v2, 2 runs (10 to 15 atoms): 25 to 67 s each on 4 vCPUs (AMD EPYC).", "ωB97X-D3(BJ) relaxations and vibrations, and single points in four functionals, in PySCF (10 atoms): 95 s on 4 vCPUs (AMD EPYC).", "ωB97X-D3(BJ) relaxations and vibrations, and single points in four functionals, in PySCF (26 atoms): 3,488 s on 16 vCPUs (AMD EPYC).", "ωB97X-D3(BJ) relaxations and vibrations, and single points in four functionals, in PySCF (15 atoms): 399 s on 8 vCPUs (AMD EPYC).", "search for a reaction's path, with the learned potential OrbMol-v2, 2 runs (41 atoms): 2,533 to 4,870 s each on 16 vCPUs (AMD EPYC, Intel Xeon).", "ωB97X-D3(BJ) saddle search and vibrations, and single points in four functionals, in PySCF (41 atoms): 7,811 s on 32 vCPUs (AMD EPYC).", "ωB97X-D3(BJ) relaxation of a complex, its vibrations, and single points in four functionals, in PySCF (41 atoms): 14,889 s on 32 vCPUs (AMD EPYC)."]}